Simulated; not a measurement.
{"series": "Reactions of Ru(MeCp)2 in the gas: exchange at Ru–MeCp", "what_changes": "the other molecule", "about": "These values are gathered from the members' own records, and the series may have further members that aren't given here. A pair of members is compared in the methods that have both. The methods disagree on it if two put it in opposite orders, each by more than any stated margin, and it's otherwise too close to tell if one is within that margin. Signs are counted likewise. A percentage is null where the mean size is within the margin. Agreement between methods doesn't show that they're right.", "quantities": [{"quantity": "the reaction's enthalpy at 298 K, in kJ/mol", "methods_and_checks": ["Single points in def2-TZVPD in PySCF, on ωB97X-D3(BJ) structures (or in a few cases ωB97X-V's) that the learned potential OrbMol-v2 proposed, with harmonic thermal terms. Each is one reaction of free molecules in the gas, which was listed by rule, and the pair may react faster in another way. Against measurements on small molecules, ωB97M-V missed three of our five marks. Its reaction enthalpies are off by 7 kJ/mol on average (8%) in 27 cases with no transition metal, which passed, and by 20 (24%) in 14 with one, which missed. Its 16 rates of abstraction are off threefold on average, which passed. Its 12 other rates are off twentyfold, and their changes between like cases by 106%, which missed. The worst are its only two of transition metals: Ti(NMe2)4 with NH3 is ten million times too slow, for no known reason, and Fe(CO)4 with H2, which changes spin, 20,000 times too fast. Its 20 activation energies are off by 7 kJ/mol (42%), which missed. In that order CCSD(T), which lacks that Ti case, is off by 6%, 16%, elevenfold, eightfold and 21%. Four more cases have no calculated rate. Nearly all the rates are of silanes and germanes, and none is of Mo, W, Ru, Rh or Ir, nor of an exchange between centres, a silylation, an addition to an oxo or a transfer of O."], "members": [{"member": "Ru(MeCp)2 + Al(CH3)3 → Ru(MeCp)(CH3) + Al(MeCp)(CH3)2 (MeCp is methylcyclopentadienyl, C6H7)", "note": "Its own record has doubts.", "ωB97M-V": 300.5, "PW6B95-D3(BJ)": 294.0, "PBE0-D3(BJ)": 297.0, "r²SCAN-D4": 291.4}, {"member": "Ru(MeCp)2 + AlCl3 → Ru(MeCp)Cl + Al(MeCp)Cl2 (MeCp is methylcyclopentadienyl, C6H7)", "ωB97M-V": 241.1, "PW6B95-D3(BJ)": 229.6, "PBE0-D3(BJ)": 232.7, "r²SCAN-D4": 229.8}, {"member": "Ru(MeCp)2 + AlH3 → RuH(MeCp) + AlH2(MeCp) (MeCp is methylcyclopentadienyl, C6H7)", "ωB97M-V": 273.2, "PW6B95-D3(BJ)": 268.4, "PBE0-D3(BJ)": 270.2, "r²SCAN-D4": 266.1}, {"member": "Ru(MeCp)2 + CH3OH → Ru(CH3O)(MeCp) + MeCpH (MeCp is methylcyclopentadienyl, C6H7)", "ωB97M-V": 256.7, "PW6B95-D3(BJ)": 255.9, "PBE0-D3(BJ)": 254.5, "r²SCAN-D4": 234.8}, {"member": "Ru(MeCp)2 + HCOOH → Ru(HCOO)(MeCp) + MeCpH (MeCp is methylcyclopentadienyl, C6H7)", "ωB97M-V": 193.3, "PW6B95-D3(BJ)": 197.3, "PBE0-D3(BJ)": 200.6, "r²SCAN-D4": 184.8}, {"member": "Ru(MeCp)2 + HCl → Ru(MeCp)Cl + MeCpH (MeCp is methylcyclopentadienyl, C6H7)", "ωB97M-V": 193.5, "PW6B95-D3(BJ)": 191.9, "PBE0-D3(BJ)": 190.3, "r²SCAN-D4": 181.0}, {"member": "Ru(MeCp)2 + HI → Ru(MeCp)I + MeCpH (MeCp is methylcyclopentadienyl, C6H7)", "ωB97M-V": 173.6, "PW6B95-D3(BJ)": 169.2, "PBE0-D3(BJ)": 166.1, "r²SCAN-D4": 162.5}, {"member": "Ru(MeCp)2 + N2H4 → Ru(NH2NH)(MeCp) + MeCpH (MeCp is methylcyclopentadienyl, C6H7)", "note": "Its own record has doubts.", "ωB97M-V": 235.0, "PW6B95-D3(BJ)": 235.2, "PBE0-D3(BJ)": 232.3, "r²SCAN-D4": 216.1}, {"member": "Ru(MeCp)2 + SiH4 → Ru(MeCp)(SiH3) + MeCpH (MeCp is methylcyclopentadienyl, C6H7)", "note": "Its own record has doubts.", "ωB97M-V": 298.0, "PW6B95-D3(BJ)": 297.9, "PBE0-D3(BJ)": 287.5, "r²SCAN-D4": 283.0}], "agreement": {"margin": 4.0, "all methods": {"on_each_member's_sign": {"agree": 9, "disagree": 0}, "on_each_pair's_order": {"agree": 33, "disagree": 1, "too_close_to_tell": 2}}, "PW6B95-D3(BJ) against ωB97M-V": {"on_each_member's_sign": {"agree": 9, "disagree": 0}, "on_each_pair's_order": {"agree": 33, "disagree": 1, "too_close_to_tell": 2}, "mean_difference": -2.83, "mean_absolute_difference_as_percent_of_the_mean_size": 1.6, "mean_absolute_difference_in_changes_between_members_as_percent_of_their_mean_size": 9.5}, "PBE0-D3(BJ) against ωB97M-V": {"on_each_member's_sign": {"agree": 9, "disagree": 0}, "on_each_pair's_order": {"agree": 33, "disagree": 0, "too_close_to_tell": 3}, "mean_difference": -3.74, "mean_absolute_difference_as_percent_of_the_mean_size": 2.2, "mean_absolute_difference_in_changes_between_members_as_percent_of_their_mean_size": 10.0}, "r²SCAN-D4 against ωB97M-V": {"on_each_member's_sign": {"agree": 9, "disagree": 0}, "on_each_pair's_order": {"agree": 34, "disagree": 0, "too_close_to_tell": 2}, "mean_difference": -12.8, "mean_absolute_difference_as_percent_of_the_mean_size": 5.3, "mean_absolute_difference_in_changes_between_members_as_percent_of_their_mean_size": 10.3}}}, {"quantity": "the enthalpy of the fastest path's highest saddle over the free reactants at 298 K, in kJ/mol", "methods_and_checks": ["Single points in def2-TZVPD in PySCF, on ωB97X-D3(BJ) structures (or in a few cases ωB97X-V's) that the learned potential OrbMol-v2 proposed, with harmonic thermal terms. Each is one reaction of free molecules in the gas, which was listed by rule, and the pair may react faster in another way. Against measurements on small molecules, ωB97M-V missed three of our five marks. Its reaction enthalpies are off by 7 kJ/mol on average (8%) in 27 cases with no transition metal, which passed, and by 20 (24%) in 14 with one, which missed. Its 16 rates of abstraction are off threefold on average, which passed. Its 12 other rates are off twentyfold, and their changes between like cases by 106%, which missed. The worst are its only two of transition metals: Ti(NMe2)4 with NH3 is ten million times too slow, for no known reason, and Fe(CO)4 with H2, which changes spin, 20,000 times too fast. Its 20 activation energies are off by 7 kJ/mol (42%), which missed. In that order CCSD(T), which lacks that Ti case, is off by 6%, 16%, elevenfold, eightfold and 21%. Four more cases have no calculated rate. Nearly all the rates are of silanes and germanes, and none is of Mo, W, Ru, Rh or Ir, nor of an exchange between centres, a silylation, an addition to an oxo or a transfer of O."], "members": [{"member": "Ru(MeCp)2 + Al(CH3)3 → Ru(MeCp)(CH3) + Al(MeCp)(CH3)2 (MeCp is methylcyclopentadienyl, C6H7)", "note": "Its own record has doubts.", "ωB97M-V": 135.6, "PW6B95-D3(BJ)": 127.0, "PBE0-D3(BJ)": 131.8, "r²SCAN-D4": 125.7}, {"member": "Ru(MeCp)2 + AlCl3 → Ru(MeCp)Cl + Al(MeCp)Cl2 (MeCp is methylcyclopentadienyl, C6H7)", "ωB97M-V": 48.2, "PW6B95-D3(BJ)": 42.0, "PBE0-D3(BJ)": 41.4, "r²SCAN-D4": 36.8}, {"member": "Ru(MeCp)2 + AlH3 → RuH(MeCp) + AlH2(MeCp) (MeCp is methylcyclopentadienyl, C6H7)", "ωB97M-V": 70.6, "PW6B95-D3(BJ)": 59.8, "PBE0-D3(BJ)": 59.5, "r²SCAN-D4": 54.0}, {"member": "Ru(MeCp)2 + CH3OH → Ru(CH3O)(MeCp) + MeCpH (MeCp is methylcyclopentadienyl, C6H7)", "ωB97M-V": 199.9, "PW6B95-D3(BJ)": 200.9, "PBE0-D3(BJ)": 187.0, "r²SCAN-D4": 158.6}, {"member": "Ru(MeCp)2 + HCOOH → Ru(HCOO)(MeCp) + MeCpH (MeCp is methylcyclopentadienyl, C6H7)", "ωB97M-V": 177.2, "PW6B95-D3(BJ)": 170.8, "PBE0-D3(BJ)": 170.8, "r²SCAN-D4": 152.7}, {"member": "Ru(MeCp)2 + HCl → Ru(MeCp)Cl + MeCpH (MeCp is methylcyclopentadienyl, C6H7)", "ωB97M-V": 139.0, "PW6B95-D3(BJ)": 131.4, "PBE0-D3(BJ)": 128.2, "r²SCAN-D4": 115.0}, {"member": "Ru(MeCp)2 + HI → Ru(MeCp)I + MeCpH (MeCp is methylcyclopentadienyl, C6H7)", "ωB97M-V": 107.8, "PW6B95-D3(BJ)": 98.1, "PBE0-D3(BJ)": 92.8, "r²SCAN-D4": 85.5}, {"member": "Ru(MeCp)2 + N2H4 → Ru(NH2NH)(MeCp) + MeCpH (MeCp is methylcyclopentadienyl, C6H7)", "note": "Its own record has doubts.", "ωB97M-V": 198.8, "PW6B95-D3(BJ)": 199.6, "PBE0-D3(BJ)": 179.6, "r²SCAN-D4": 159.2}, {"member": "Ru(MeCp)2 + SiH4 → Ru(MeCp)(SiH3) + MeCpH (MeCp is methylcyclopentadienyl, C6H7)", "note": "Its own record has doubts.", "ωB97M-V": 153.4, "PW6B95-D3(BJ)": 156.8, "PBE0-D3(BJ)": 139.9, "r²SCAN-D4": 136.9}], "agreement": {"margin": 4.0, "all methods": {"on_each_member's_sign": {"agree": 9, "disagree": 0}, "on_each_pair's_order": {"agree": 34, "disagree": 1, "too_close_to_tell": 1}}, "PW6B95-D3(BJ) against ωB97M-V": {"on_each_member's_sign": {"agree": 9, "disagree": 0}, "on_each_pair's_order": {"agree": 34, "disagree": 0, "too_close_to_tell": 2}, "mean_difference": -4.9, "mean_absolute_difference_as_percent_of_the_mean_size": 4.4, "mean_absolute_difference_in_changes_between_members_as_percent_of_their_mean_size": 9.5}, "PBE0-D3(BJ) against ωB97M-V": {"on_each_member's_sign": {"agree": 9, "disagree": 0}, "on_each_pair's_order": {"agree": 34, "disagree": 0, "too_close_to_tell": 2}, "mean_difference": -11.1, "mean_absolute_difference_as_percent_of_the_mean_size": 8.1, "mean_absolute_difference_in_changes_between_members_as_percent_of_their_mean_size": 9.0}, "r²SCAN-D4 against ωB97M-V": {"on_each_member's_sign": {"agree": 9, "disagree": 0}, "on_each_pair's_order": {"agree": 34, "disagree": 0, "too_close_to_tell": 2}, "mean_difference": -22.9, "mean_absolute_difference_as_percent_of_the_mean_size": 16.7, "mean_absolute_difference_in_changes_between_members_as_percent_of_their_mean_size": 20.3}}}]}